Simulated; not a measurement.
{"material": "P-3m1 TiTe₂(0001) on Pmc2₁ ScAlN₂(010) [wurtzite (10-10)]", "family": "metals on semiconductors and insulators", "design": {"substrate": "ScAlN2", "film": "TiTe2", "fit": 1}, "method": "One abrupt interface between two stoichiometric slabs in vacuum, at 0 K, with the film strained to the substrate. Indices are on the axes of each space group's standard setting. Each crystal was relaxed beforehand in r²SCAN+rVV10 in VASP. The learned potential PET-MAD ranked its faces and endings, and with D3 chose the arrangement, and but for magnetic metals and some other magnets set the film's thinning and inner displacements and each slab's far face, which DFT holds as they are. r²SCAN+rVV10 in our DFT code (PAW, 480 eV, dipole correction) relaxed up to 6 Å on each side of the interface, and the same atoms of each slab alone, for up to three pairs of endings. The values are those of the pair with the highest work of separation less the cost of its two cuts, which is the potential's less what the bare slabs gain in DFT. Band edges are those of the unstrained bulk crystals in HSE06, plus any spin–orbit shift from r²SCAN in VASP, lined up by the atoms' potentials in each slab's middle, and followed to the interface along any field there.", "check_against_measurements": {"summary": "The barriers were compared with published measurements on 249 pairs, whatever face was measured and with a pair's two barriers related by its measured gap, and were 0.45 eV off for electrons and 0.53 for holes (root mean square), with the largest misses on wide gaps. Their differences between two substrates under one metal beat predicting none, though for electrons only narrowly without the gaps of over 5 eV, but those between two metals on one substrate didn't: they were 0.44 eV off against 0.38, though 70% of those measured at 0.2 eV or more had the right sign. The works were compared with those of 62 pairs, mostly from liquid drops on ceramics or glass and then raised by 28% (the median by which the solid metals' calculated surface energies exceed their liquids' measured surface tensions), and were 0.76 J/m² too high on average, most of all on nitrides, SiC and diamond, and their differences were worse than predicting none (1.04 against 0.54 J/m²). The dipole is unchecked. Where two metals' barriers were calculated to differ by 0.65 eV or more, the measured difference was typically a third of that, so a ranking of metals is the calculation's, and may not hold in real contacts. The 25 electron barriers that were calculated at 0.6 eV or less, with 1.5 eV or more for holes, were 0.5 eV too low on average. About a fifth of the library was added after this comparison: most of its magnets, ordered alloys and semimetals, every crystal of over 24 atoms, and those with Pr, Nd or a noble gas. Eleven electron barriers with those metals, seven of them Cr's, were then 0.77 eV off, or 0.43 without Cr on BN, which was 2.2 eV too low. Three more were stopped unfinished.", "properties": {"electron barrier": {"bar": "missed, with an error in a change of substrate of 0.63 eV, against a bar of 0.40 and 1.31 for predicting no change", "least_change_taken_as_resolved": "0.65 eV"}, "hole barrier": {"bar": "missed, with an error in a change of substrate of 0.80 eV, against a bar of 0.40 and 1.71 for predicting no change", "least_change_taken_as_resolved": "0.8 eV"}}, "failed": {"a barrier's change between two metals on one substrate": "an error of 0.44 eV, against a bar of 0.40 and 0.38 for predicting no change", "work of separation": "an error in a change of 1.04 J/m², against a bar of 0.45 and 0.54 for predicting no change"}}, "known_limit": "Against measurements of liquid metals on crystals with a gap, this method's works of separation did worse than predicting no change. They are those of ideal, clean faces, and can be many times the measured ones, above all on diamond, SiC and nitrides.", "warnings": ["Under this face, ScAlN₂'s ordered cell has planes with unlike shares of Sc and Al, where a random alloy's are alike. So its bare levels and the values belong to this ordering and ending, and needn't be the alloy's.", "ScAlN₂ is a small ordered cell, which stands for a crystal whose mixed atoms are usually disordered. Its gap and band edges may differ from a random one's by a few tenths of an eV.", "Nothing tests how far the two crystals would react in time, or whether this interface could be grown. Other faces, endings or oxygen contents can give very different values."], "substrate": {"formula": "ScAlN2", "space_group": "Pmc2_1", "lattice_lengths_A": [3.322, 5.916, 4.934], "face": "(010)", "cells_in_the_ending": 1, "outer_planes_before_relaxing": "ScN, AlN at 1.0 Å, AlN at 2.8 Å", "on_the_relaxed_bare_face": "each element's outermost atom lies at a depth of 0.0 Å for Sc, 0.0 Å for N and 0.9 Å for Al", "hse06_gap_eV": 4.21, "r2scan_rvv10_gap_without_spin_orbit_coupling_eV": 3.37, "spin_orbit_coupling_included": false, "bare_ionisation_energy_eV": 4.51, "bare_electron_affinity_eV": 0.3}, "film": {"formula": "TiTe2", "space_group": "P-3m1", "lattice_lengths_A": [3.782, 3.782, 6.66], "face": "(0001)", "cells_in_the_ending": 1, "outer_planes_before_relaxing": "Te, Ti at 1.7 Å", "on_the_relaxed_bare_face": "each element's outermost atom lies at a depth of 0.0 Å for Te and 1.7 Å for Ti", "note": "The lattice lengths are the unstrained crystal's, and the bare levels the strained film's.", "bare_work_function_eV": 5.11}, "fit": "5 cells of TiTe₂(0001) on 4 of ScAlN₂(010), with [1-100] along [100], in 65.6 Å² and 158 atoms; the film is strained by +4.4% and +1.4% in the plane and −3.6% along its normal", "values": {"electron_barrier_eV": 3.42, "hole_barrier_eV": 0.79, "work_of_separation_J_per_m2": 0.82, "shortest_distance_across_A": 3.1, "interface_dipole_eV": 1.38}, "standard_errors": {}, "definitions": {"electron_barrier_eV": "The substrate's conduction edge less the Fermi level.", "hole_barrier_eV": "The Fermi level less the substrate's valence edge.", "work_of_separation_J_per_m2": "The energy to part the interface into two relaxed slabs, with the film still strained.", "shortest_distance_across_A": "The shortest distance between an atom of the substrate and one of the film.", "interface_dipole_eV": "How far joining raises the film's levels against the substrate's, from where a common vacuum level puts them."}, "search": ["the learned potential PET-MAD, with D3's dispersion, relaxed 32 placings, and has a work of separation of 0.97 J/m² for this one", "ScAlN₂ ends, before relaxing and in one cell of its face, in ScN, AlN at 1.0 Å, AlN at 2.8 Å", "TiTe₂ ends, before relaxing and in one cell of its face, in Te, Ti at 1.7 Å", "ScAlN₂'s indices are on its ordered cell's axes, and its (010) is the (10-10) face of its parent wurtzite"], "other_endings": [], "bonding": "shortest distance across 3.10 Å (Te–Sc, the film's atom first); contacts within 1.17 times their covalent radii and 0.7 Å of both atoms' shortest: Te–Sc 10.7 per nm² at 3.10–3.59 Å", "structure": {"cell_A": [[-6.643, 0.0, 0.0], [-3.322, -9.868, 0.0], [0.0, 0.0, 48.0]], "symbols": "Sc N Al N N Al N Sc Sc N Al N N Al N Sc Sc N Al N N Al N Sc Sc N Al N N Al N Sc Sc N Al N N Al N Sc Sc N Al N N Al N Sc Sc N Al N N Al N Sc Sc N Al N N Al N Sc Sc N Al N N Al N Sc Sc N Al N N Al N Sc Sc N Al N N Al N Sc Sc N Al N N Al N Sc Sc N Al N N Al N Sc Sc N Al N N Al N Sc Sc N Al N N Al N Sc Sc N Al N N Al N Sc Te Ti Te Te Ti Te Te Ti Te Te Ti Te Te Ti Te Te Ti Te Te Ti Te Te Ti Te Te Ti Te Te Ti Te", "substrate_atoms": 128, "positions_from_the_learned_potential_A": [[-6.65, -4.96, 7.12], [-6.65, -2.07, 7.14], [-4.99, -2.5, 7.98], [-4.99, -4.42, 8.13], [-4.99, -1.96, 9.79], [-4.99, -0.09, 9.91], [-6.65, -4.63, 10.82], [-6.65, -2.46, 10.87], [-6.64, -4.93, 12.94], [-6.64, -2.16, 12.98], [-4.98, -2.56, 13.91], [-4.98, -4.44, 14.03], [-4.98, -1.97, 15.68], [-4.98, -0.09, 15.8], [-6.64, -4.63, 16.73], [-6.64, -2.46, 16.78], [-6.64, -4.93, 18.85], [-6.64, -2.16, 18.9], [-4.98, -2.56, 19.83], [-4.98, -4.44, 19.95], [-4.98, -1.97, 21.6], [-4.98, -0.09, 21.72], [-6.64, -4.63, 22.64], [-6.64, -2.46, 22.69], [-6.64, -4.93, 24.76], [-6.64, -2.16, 24.8], [-4.98, -2.55, 25.74], [-4.98, -4.43, 25.81], [-4.98, -1.95, 27.51], [-4.98, -0.03, 27.62], [-6.65, -4.51, 28.41], [-6.63, -2.48, 28.6], [-3.33, -4.96, 7.12], [-3.33, -2.07, 7.14], [-1.67, -2.5, 7.98], [-1.67, -4.42, 8.13], [-1.67, -1.96, 9.79], [-1.67, -0.09, 9.91], [-3.33, -4.63, 10.82], [-3.33, -2.46, 10.87], [-3.32, -4.93, 12.94], [-3.32, -2.16, 12.98], [-1.66, -2.56, 13.91], [-1.66, -4.44, 14.03], [-1.66, -1.97, 15.68], [-1.66, -0.09, 15.8], [-3.32, -4.63, 16.73], [-3.32, -2.46, 16.78], [-3.32, -4.93, 18.85], [-3.32, -2.16, 18.9], [-1.66, -2.56, 19.83], [-1.66, -4.44, 19.95], [-1.66, -1.97, 21.6], [-1.66, -0.09, 21.72], [-3.32, -4.63, 22.64], [-3.32, -2.46, 22.69], [-3.32, -4.93, 24.76], [-3.32, -2.16, 24.8], [-1.66, -2.55, 25.74], [-1.66, -4.43, 25.81], [-1.66, -1.95, 27.52], [-1.66, -0.04, 27.62], [-3.32, -4.51, 28.41], [-3.32, -2.48, 28.6], [-3.33, -0.03, 7.12], [-6.65, -7.01, 7.14], [-4.99, -7.44, 7.98], [-4.99, -9.36, 8.13], [-4.99, -6.9, 9.79], [-4.99, -5.02, 9.91], [-6.65, -9.56, 10.82], [-6.65, -7.4, 10.87], [-6.64, -9.86, 12.94], [-6.64, -7.09, 12.98], [-4.98, -7.49, 13.91], [-4.98, -9.37, 14.03], [-4.98, -6.9, 15.68], [-4.98, -5.03, 15.8], [-6.64, -9.56, 16.73], [-6.64, -7.4, 16.78], [-6.64, -9.86, 18.85], [-6.64, -7.09, 18.9], [-4.98, -7.49, 19.83], [-4.98, -9.37, 19.95], [-4.98, -6.9, 21.6], [-4.98, -5.03, 21.72], [-6.64, -9.56, 22.64], [-6.64, -7.4, 22.69], [-6.64, -9.86, 24.76], [-6.64, -7.1, 24.8], [-4.98, -7.49, 25.73], [-4.98, -9.37, 25.81], [-4.98, -6.88, 27.5], [-4.98, -4.97, 27.62], [-6.64, -9.45, 28.41], [-6.63, -7.42, 28.6], [-6.65, -0.03, 7.12], [-3.33, -7.01, 7.14], [-8.31, -7.44, 7.98], [-8.31, -9.36, 8.13], [-8.31, -6.9, 9.79], [-8.31, -5.02, 9.91], [-3.33, -9.56, 10.82], [-3.33, -7.4, 10.87], [-3.32, -9.86, 12.94], [-3.32, -7.09, 12.98], [-8.3, -7.49, 13.91], [-8.3, -9.37, 14.03], [-8.3, -6.9, 15.68], [-8.3, -5.03, 15.8], [-3.32, -9.56, 16.73], [-3.32, -7.4, 16.78], [-3.32, -9.86, 18.85], [-3.32, -7.09, 18.9], [-8.3, -7.49, 19.83], [-8.3, -9.37, 19.95], [-8.3, -6.9, 21.6], [-8.3, -5.03, 21.72], [-3.32, -9.56, 22.64], [-3.32, -7.4, 22.69], [-9.96, -9.86, 24.76], [-3.32, -7.1, 24.8], [-8.3, -7.49, 25.75], [-8.3, -9.36, 25.81], [-8.3, -6.88, 27.53], [-8.3, -4.97, 27.62], [-3.33, -9.43, 28.41], [-3.33, -7.4, 28.6], [-7.05, -2.52, 40.88], [-5.96, -0.56, 39.22], [-1.54, -0.54, 37.57], [-7.1, -2.52, 34.53], [-6.05, -0.48, 32.89], [-1.6, -0.56, 31.18], [-3.73, -4.5, 40.88], [-2.63, -2.53, 39.22], [-4.86, -2.52, 37.57], [-3.81, -4.49, 34.53], [-2.64, -2.55, 32.88], [-4.95, -2.51, 31.27], [-3.73, -8.44, 40.88], [-2.63, -6.48, 39.22], [-4.86, -6.46, 37.57], [-3.8, -8.42, 34.53], [-2.67, -6.42, 32.87], [-4.94, -6.46, 31.21], [-7.05, -6.47, 40.88], [-5.96, -4.51, 39.22], [-1.54, -4.49, 37.57], [-7.11, -6.5, 34.53], [-6.06, -4.53, 32.91], [-1.61, -4.49, 31.21], [-3.73, -0.55, 40.88], [-5.96, -8.45, 39.22], [-8.18, -8.44, 37.57], [-3.81, -0.56, 34.53], [-6.0, -8.53, 32.87], [-8.25, -8.45, 31.22]], "relaxed_positions_A": [[-6.65, -4.96, 7.12], [-6.65, -2.07, 7.14], [-4.99, -2.5, 7.98], [-4.99, -4.42, 8.13], [-4.99, -1.96, 9.79], [-4.99, -0.09, 9.91], [-6.65, -4.63, 10.82], [-6.65, -2.46, 10.87], [-6.64, -4.93, 12.94], [-6.64, -2.16, 12.98], [-4.98, -2.56, 13.91], [-4.98, -4.44, 14.03], [-4.98, -1.97, 15.68], [-4.98, -0.09, 15.8], [-6.64, -4.63, 16.73], [-6.64, -2.46, 16.78], [-6.64, -4.93, 18.85], [-6.64, -2.16, 18.9], [-4.98, -2.56, 19.83], [-4.98, -4.44, 19.95], [-4.98, -1.97, 21.6], [-4.98, -0.09, 21.72], [-6.64, -4.63, 22.64], [-6.64, -2.46, 22.69], [-6.65, -4.93, 24.76], [-6.65, -2.16, 24.81], [-4.99, -2.56, 25.73], [-4.99, -4.44, 25.84], [-4.99, -1.97, 27.52], [-4.99, -0.05, 27.62], [-6.66, -4.51, 28.42], [-6.64, -2.46, 28.6], [-3.33, -4.96, 7.12], [-3.33, -2.07, 7.14], [-1.67, -2.5, 7.98], [-1.67, -4.42, 8.13], [-1.67, -1.96, 9.79], [-1.67, -0.09, 9.91], [-3.33, -4.63, 10.82], [-3.33, -2.46, 10.87], [-3.32, -4.93, 12.94], [-3.32, -2.16, 12.98], [-1.66, -2.56, 13.91], [-1.66, -4.44, 14.03], [-1.66, -1.97, 15.68], [-1.66, -0.09, 15.8], [-3.32, -4.63, 16.73], [-3.32, -2.46, 16.78], [-3.32, -4.93, 18.85], [-3.32, -2.16, 18.9], [-1.66, -2.56, 19.83], [-1.66, -4.44, 19.95], [-1.66, -1.97, 21.6], [-1.66, -0.09, 21.72], [-3.32, -4.63, 22.64], [-3.32, -2.46, 22.69], [-3.33, -4.93, 24.76], [-3.33, -2.16, 24.81], [-1.67, -2.56, 25.74], [-1.67, -4.44, 25.82], [-1.66, -1.97, 27.53], [-1.67, -0.06, 27.61], [-3.33, -4.52, 28.43], [-3.34, -2.47, 28.6], [-3.33, -0.03, 7.12], [-6.65, -7.01, 7.14], [-4.99, -7.44, 7.98], [-4.99, -9.36, 8.13], [-4.99, -6.9, 9.79], [-4.99, -5.02, 9.91], [-6.65, -9.56, 10.82], [-6.65, -7.4, 10.87], [-6.64, -9.86, 12.94], [-6.64, -7.09, 12.98], [-4.98, -7.49, 13.91], [-4.98, -9.37, 14.03], [-4.98, -6.9, 15.68], [-4.98, -5.03, 15.8], [-6.64, -9.56, 16.73], [-6.64, -7.4, 16.78], [-6.64, -9.86, 18.85], [-6.64, -7.09, 18.9], [-4.98, -7.49, 19.83], [-4.98, -9.37, 19.95], [-4.98, -6.9, 21.6], [-4.98, -5.03, 21.72], [-6.64, -9.56, 22.64], [-6.64, -7.4, 22.69], [-6.65, -9.87, 24.76], [-6.65, -7.09, 24.81], [-4.99, -7.49, 25.73], [-4.99, -9.37, 25.82], [-4.99, -6.91, 27.52], [-4.99, -4.99, 27.64], [-6.65, -9.48, 28.41], [-6.64, -7.44, 28.6], [-6.65, -0.03, 7.12], [-3.33, -7.01, 7.14], [-8.31, -7.44, 7.98], [-8.31, -9.36, 8.13], [-8.31, -6.9, 9.79], [-8.31, -5.02, 9.91], [-3.33, -9.56, 10.82], [-3.33, -7.4, 10.87], [-3.32, -9.86, 12.94], [-3.32, -7.09, 12.98], [-8.3, -7.49, 13.91], [-8.3, -9.37, 14.03], [-8.3, -6.9, 15.68], [-8.3, -5.03, 15.8], [-3.32, -9.56, 16.73], [-3.32, -7.4, 16.78], [-3.32, -9.86, 18.85], [-3.32, -7.09, 18.9], [-8.3, -7.49, 19.83], [-8.3, -9.37, 19.95], [-8.3, -6.9, 21.6], [-8.3, -5.03, 21.72], [-3.32, -9.56, 22.64], [-3.32, -7.4, 22.69], [-9.97, -9.87, 24.76], [-3.33, -7.09, 24.81], [-8.31, -7.49, 25.74], [-8.31, -9.37, 25.82], [-8.31, -6.9, 27.54], [-8.31, -4.99, 27.62], [-3.34, -9.46, 28.42], [-3.33, -7.4, 28.6], [-7.04, -2.53, 41.0], [-5.94, -0.57, 39.35], [-1.52, -0.55, 37.69], [-7.08, -2.52, 34.52], [-6.03, -0.51, 32.9], [-1.57, -0.54, 31.19], [-3.71, -4.5, 41.0], [-2.62, -2.54, 39.35], [-4.85, -2.52, 37.69], [-3.78, -4.49, 34.5], [-2.62, -2.54, 32.86], [-4.93, -2.53, 31.26], [-3.71, -8.45, 41.0], [-2.62, -6.49, 39.35], [-4.85, -6.47, 37.69], [-3.77, -8.41, 34.51], [-2.65, -6.44, 32.86], [-4.93, -6.46, 31.2], [-7.04, -6.48, 41.0], [-5.94, -4.51, 39.35], [-1.52, -4.5, 37.69], [-7.09, -6.5, 34.51], [-6.05, -4.52, 32.92], [-1.58, -4.51, 31.19], [-3.71, -0.56, 41.0], [-5.94, -8.46, 39.35], [-8.17, -8.44, 37.69], [-3.77, -0.58, 34.5], [-5.99, -8.49, 32.88], [-8.23, -8.47, 31.22]], "largest_force_eV_per_A": 0.019}, "run_times": ["structure search with the learned potential PET-MAD and D3 (158 atoms): 197 s on 16 vCPUs (AMD EPYC).", "r²SCAN+rVV10 potentials and edges of a bulk crystal in our DFT code (8 atoms): 4 s on 16 vCPUs (AMD EPYC).", "HSE06 band edges of a bulk crystal in our DFT code (8 atoms): 5 s on 16 vCPUs (AMD EPYC).", "r²SCAN+rVV10 relaxation of a slab in our DFT code, 3 runs (30 to 158 atoms): 60 to 697 s each on 16 vCPUs (Intel Xeon).", "r²SCAN+rVV10 single point of a slab in our DFT code, 3 runs (30 to 158 atoms): 44 to 734 s each on 16 vCPUs (Intel Xeon)."]}